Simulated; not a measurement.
{"reaction": "WO2Cl2 + Al(N(CH3)2)3 → WO2(N(CH3)2)Cl + Al(N(CH3)2)2Cl", "what": "Exchange of ligands in the gas: Cl on W changes places with N(CH3)2 on the Al of Al(N(CH3)2)3.", "about": "One reaction of two uncharged molecules in the gas. The first is a precursor for atomic layer or chemical vapour deposition, a fragment of one or the product of its earlier exchanges, and the other a co-reactant, etchant, by-product or radical that it may meet. Such reactions run where doses overlap, and are only analogues of those on a surface. The reaction was listed by rule, so the same pair may react faster in another way, and its molecules may never have been made. Each is taken as a monomer, though some, such as BH3 and many of Al's, dimerise. Formulas show which atoms are joined, and no multiple bonds.", "method": {"program": "PySCF 2.15.1, in Gaussian basis sets with density fitting. Elements beyond Kr have scalar-relativistic core potentials, and lighter ones no relativity.", "search": "The learned potential OrbMol-v2 searched each molecule's shapes, conformers and spins. It sought the path from random guesses with the bonds half made, and by drawing the free molecules together, and followed each saddle down on both sides. Isomers of one complex are taken to interconvert freely.", "structures": "The lowest few forms of each molecule and the lowest path's saddles were relaxed in ωB97X-D3(BJ), in def2-TZVP with def2-SVP on C and H. So were that path's intermediates, and the reactants' complex and the deepest one where the potential binds them by over 34 kJ/mol, in one whole spin. That functional also gave the harmonic vibrations (by finite differences), the dipoles, the Mayer bond orders and the Hirshfeld charges, whose free atoms are spherical, spin-restricted Hartree–Fock ones.", "energies": "Single points on those structures in def2-TZVPD, with no counterpoise correction. ωB97M-V is the main method, and each molecule has the spin that is lowest in it. Open shells are unrestricted, and so is a singlet saddle, pair's complex or molecule with a partly filled d shell, where ωB97X-D3(BJ) finds that lower. Those states were tested for stability only in that functional, from which the others start. The d⁰ molecules of Cr, Ru and Os were tested too, unless a doubt says otherwise, but are taken as open shells only where all four functionals prefer that by 8 kJ/mol or more, since exact exchange favours it. Other singlet molecules are restricted and untested. r²SCAN has no exact exchange, and usually puts barriers too low. Spin–orbit coupling is left out, but for the levels of free O, OH and halogen atoms, which are from separate first-order PBE0 runs in our DFT code.", "thermal_terms": "Ideal gases at 1 bar, of rigid rotors with unscaled harmonic vibrations, each in one conformer. The entropy of modes under about 100 cm⁻¹ is damped by Grimme's formula. All the methods share these terms.", "rates": "Transition-state theory from the free reactants over each saddle, with Eckart's tunnelling. That is in series with their meeting, as hard spheres 5 Å across, and with the products' parting, by detailed balance with such a meeting (or for a single product, with its falling apart at kT/h). They're forward rates, in the limit of high pressure, with any complex in a steady state. An error of 10 kJ/mol changes one eightfold at 300 °C. The shared entropies' error can be tenfold too, and isn't in the spread."}, "known_errors": ["Against measurements on small molecules, ωB97M-V missed three of our five marks. Its reaction enthalpies are off by 7 kJ/mol on average (8%) in 27 cases with no transition metal, which passed, and by 20 (24%) in 14 with one, which missed. Its 16 rates of abstraction are off threefold on average, which passed. Its 12 other rates are off twentyfold, and their changes between like cases by 106%, which missed. The worst are its only two of transition metals: Ti(NMe2)4 with NH3 is ten million times too slow, for no known reason, and Fe(CO)4 with H2, which changes spin, 20,000 times too fast. Its 20 activation energies are off by 7 kJ/mol (42%), which missed. In that order CCSD(T), which lacks that Ti case, is off by 6%, 16%, elevenfold, eightfold and 21%. Four more cases have no calculated rate. Nearly all the rates are of silanes and germanes, and none is of Mo, W, Ru, Rh or Ir, nor of an exchange between centres, a silylation, an addition to an oxo or a transfer of O.", "In 47 random cases with a rate, most of them small, a separate search from other random starts gave one over ten times higher in 1 (2%), by 300,000 times, and over ten times lower in 2.", "DFT refines only the potential's lowest saddle for a stage, unless that fails. "], "molecules": {"WO2Cl2": {"spin": "singlet", "reacting_bonds": ["W–Cl 2.25 Å, order 1.09"], "charges_e": ["W +0.78"], "dipole_D": 1.84, "symmetry_number": 2}, "Al(N(CH3)2)3": {"spin": "singlet", "reacting_bonds": ["Al–N 1.78 Å, order 1.11"], "charges_e": ["Al +0.58"], "dipole_D": 0.0, "symmetry_number": 6}, "WO2(N(CH3)2)Cl": {"spin": "singlet", "reacting_bonds": ["W–N 1.91 Å, order 1.19"], "charges_e": ["W +0.77"], "dipole_D": 5.06, "symmetry_number": 1}, "Al(N(CH3)2)2Cl": {"spin": "singlet", "reacting_bonds": ["Al–Cl 2.10 Å, order 1.13"], "charges_e": ["Al +0.57"], "dipole_D": 2.26, "symmetry_number": 2}}, "reaction_enthalpy_at_298_K_kJ_mol": {"ωB97M-V": -73.7, "PW6B95-D3(BJ)": -72.5, "PBE0-D3(BJ)": -75.7, "r²SCAN-D4": -72.4, "range": "3.3 kJ/mol, 4% of their mean size", "signs": "agree"}, "of_which_zero_point_kJ_mol": 1.7, "reaction_entropy_at_298_K_J_mol_K": 20.8, "ωB97M-V_reaction_free_energy_at_1_bar_kJ_mol": {"100 °C": -81.3, "200 °C": -83.2, "300 °C": -85.0, "400 °C": -86.9}, "paths": [{"whole_spin": "singlet", "tries": 112, "path": "The lowest found. A lower one may exist.", "stages": [{"no_barrier": "On the potential the free reactants can fall together into an intermediate with both the old and the new bonds with no barrier. ωB97X-D3(BJ) single points at 21 places on that approach, from +4 to -169 kJ/mol over those molecules in their lowest spins, show none over 4 kJ/mol, though one between two of them wouldn't show, and that functional and basis tend to bind more than ωB97M-V does."}, {"no_barrier": "On the potential the free products can fall together into an intermediate with both the old and the new bonds with no barrier. ωB97X-D3(BJ) single points at 21 places on that approach, from +4 to -109 kJ/mol over those molecules in their lowest spins, show none over 4 kJ/mol, though one between two of them wouldn't show, and that functional and basis tend to bind more than ωB97M-V does."}], "lowest_complexes_found": [{"what": "the products' complex", "enthalpy_over_the_free_reactants_at_298_K_kJ_mol": {"ωB97M-V": -250.7, "PW6B95-D3(BJ)": -249.6, "PBE0-D3(BJ)": -252.3, "r²SCAN-D4": -250.0, "range": "2.7 kJ/mol, 1% of their mean size", "signs": "agree"}, "entropy_at_298_K_J_mol_K": -186.2, "parting": ["W–Cl 4.60 Å, order 0.00", "Al–N 4.42 Å, order 0.00"], "forming": ["W–N 1.92 Å, order 1.28", "Al–Cl 2.12 Å, order 1.13"], "other_bonds_between_the_two": ["W–N 2.20 Å, order 0.60", "O–Al 1.80 Å, order 0.81"], "charge_on_the_first_reactants_atoms_e": -0.3}, {"what": "the reactants' complex", "enthalpy_over_the_free_reactants_at_298_K_kJ_mol": {"ωB97M-V": -162.5, "PW6B95-D3(BJ)": -164.1, "PBE0-D3(BJ)": -164.1, "r²SCAN-D4": -162.9, "range": "1.6 kJ/mol, 1% of their mean size", "signs": "agree"}, "entropy_at_298_K_J_mol_K": -198.2, "parting": ["W–Cl 2.32 Å, order 1.04", "Al–N 2.00 Å, order 0.54"], "forming": ["W–N 2.14 Å, order 0.70", "Al–Cl 4.64 Å, order 0.00"], "other_bonds_between_the_two": ["O–Al 1.84 Å, order 0.69"], "charge_on_the_first_reactants_atoms_e": -0.1}, {"what": "an intermediate with both the old and the new bonds", "enthalpy_over_the_free_reactants_at_298_K_kJ_mol": {"ωB97M-V": -145.0, "PW6B95-D3(BJ)": -142.1, "PBE0-D3(BJ)": -143.6, "r²SCAN-D4": -137.6, "range": "7.4 kJ/mol, 5% of their mean size", "signs": "agree"}, "entropy_at_298_K_J_mol_K": -189.1, "parting": ["W–Cl 2.60 Å, order 0.47", "Al–N 1.97 Å, order 0.59"], "forming": ["W–N 2.11 Å, order 0.70", "Al–Cl 2.26 Å, order 0.70"], "charge_on_the_first_reactants_atoms_e": -0.12}]}], "rates": {"no_saddle": "The methods enter only by the reaction's free energy, so their agreement says nothing of the rate's error.", "°C": [100, 200, 300, 400], "log10_rate_constant_cm3_per_molecule_and_s": {"hard spheres": [-9.7, -9.6, -9.6, -9.5]}, "ωB97M-V_log10_chance_per_collision": [0.0, 0.0, 0.0, 0.0], "ωB97M-V_limited_at_300_°C_by": "the reactants' meeting, so this is only a ceiling, and the need to line up can make the real rate far lower"}, "doubts": ["Some of these results are doubtful; see the notes after them."], "notes_on_the_results": {"doubts": ["At 100 °C and 1 bar a complex's free energy in ωB97M-V is 99 kJ/mol under both the free reactants' and the products'. So once collisions have cooled it the pair can be held there, and the products may come far more slowly than this rate, which counts only free reactants."]}, "run_times": ["search over shapes, conformers and spins, with the learned potential OrbMol-v2, 3 runs (5 to 20 atoms): 15 to 57 s each on 4 vCPUs (AMD EPYC, Intel Xeon).", "ωB97X-D3(BJ) relaxations and vibrations, and single points in four functionals, in PySCF, 3 runs (5 to 20 atoms): 180 to 1,005 s each on 8 vCPUs (AMD EPYC, Intel Xeon).", "search over shapes, conformers and spins, with the learned potential OrbMol-v2 (28 atoms): 123 s on 16 vCPUs (AMD EPYC).", "ωB97X-D3(BJ) relaxations and vibrations, and single points in four functionals, in PySCF (28 atoms): 1,302 s on 16 vCPUs (AMD EPYC).", "search for a reaction's path, with the learned potential OrbMol-v2 (33 atoms): 1,833 s on 16 vCPUs (AMD EPYC).", "ωB97X-D3(BJ) single points along a path, in PySCF, 2 runs (33 atoms): 1,085 to 1,341 s each on 32 vCPUs (AMD EPYC).", "ωB97X-D3(BJ) relaxation of a complex, its vibrations, and single points in four functionals, in PySCF, 3 runs (33 atoms): 6,365 to 7,001 s each on 32 vCPUs (AMD EPYC, Intel Xeon)."]}